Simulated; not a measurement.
{"property": "how strain changes a point defect's energies", "host": "zircon-type ZrSiO4", "formula": "ZrSiO4", "defect": "an interstitial H", "symbol": "H_i", "method": "Plane-wave PAW DFT, in a supercell of 180 sites with one k-point away from Γ, Gaussian smearing of 0.01 eV and no symmetry, at 0 K and without vibrations, dispersion or spin–orbit coupling. Each charge starts from its own lowest site, structure and spin, which a search of many sites, rebonded shapes and random moves had found in r²SCAN and HSE06, without strain and with an older build. HSE06 relaxed the atoms to 0.005 eV/Å without strain, and to 0.01 at each strain of the series. DD-r²SCAN and r²SCAN each moved the atoms again, without strain. Each method has its own lattice and elastic constants, and its cutoff's middle is 510 eV in HSE06, 570 eV in DD-r²SCAN and 570 eV in r²SCAN. DD-r²SCAN is a dielectric-dependent global hybrid on r²SCAN, whose 25.7% of exact exchange is the inverse of r²SCAN's optical permittivity. Each relaxed cell was searched for lower electronic states. A strained one starts from the unstrained structure and magnetic order, so another form may come lower under strain. Dipoles come from the stress less the perfect supercell's, averaged over the defect's own symmetry. Charged formation energies have Kumagai and Oba's correction, with r²SCAN's static permittivity and its slope in the strain. Their dipoles take the band edge's own slope, in place of the program's estimated offset.", "known_error": "Against measurements, and as a share of their mean size, HSE06 missed the volumes of 12 dopants in Si, Ge, GaAs and diamond by 20% on average, the pressure shifts of 16 levels in Si, Ge, GaAs and InP by 19%, and the traceless dipoles of 6 defects in Si and diamond by 26%, with every clear sign right. Most of those levels' shifts are largely the band's own. No other host was checked, and so no oxide or nitride.", "definitions": "Strain and stress are positive in tension. The conventional cell's a lies along x and its b in the plane of x and y, and tensors are listed as xx, yy, zz, yz, xz and xy. The elastic dipole is minus the formation energy's slope in the strain, with the atoms' chemical potentials fixed. The relaxation volume is that energy's slope in the pressure, where 1 Å³ is 6.24 meV/GPa. It's the crystal's change of volume at a fixed number of sites. An atom's listed neighbours are only its nearest, and may leave out bonds that are over about a tenth longer. A charged defect's values depend on where its electrons go, and have the Fermi level tied to the valence band's top unless they name the conduction band. Where a strain splits either edge, dipoles and slopes take its mean, while the series takes the highest valence state and the lowest conduction one. Under biaxial strain the crystal is a film on the named plane with a free face, and under uniaxial stress a bar along the named direction with free sides, both by linear elasticity. Slopes are for the printed orientation under each equivalent plane or direction. The series takes at each sign the one that lowers the energy most, as if the defect could turn. Each charge is oriented and turned by itself, so the difference of two charges' printed slopes needn't be a level's. The values hold only for the printed form and its copies under the host's symmetry. Any form on an unlike site or along an unlike bond wasn't strained, though it can lie close in energy and have slopes of the other sign.", "notes": [], "host_crystal": {"space_group": "I4_1/amd", "a_b_c_Å": {"HSE06": [6.616, 6.616, 5.966], "DD-r²SCAN": [6.585, 6.585, 5.952], "r²SCAN": [6.623, 6.623, 5.988]}, "volume_per_atom_Å3": {"HSE06": 10.88, "DD-r²SCAN": 10.75, "r²SCAN": 10.94}, "bulk_modulus_GPa": {"HSE06": 223, "DD-r²SCAN": 238, "r²SCAN": 223}, "elastic_constants_in_HSE06_GPa": {"C11": 415, "C12": 65, "C13": 156, "C33": 491, "C44": 111, "C66": 50}, "band_gap_eV": {"HSE06": 6.49, "DD-r²SCAN": 7.79, "r²SCAN": 5.24}, "gap_under_pressure_meV_per_GPa": {"HSE06": 27.5, "DD-r²SCAN": 26.8, "r²SCAN": 27.6}, "dipole_to_add_per_unit_charge_for_the_conduction_band_in_HSE06_eV": [6.3, 6.3, 5.6, 0.0, 0.0, 0.0]}, "states": [{"charge": 1, "net_spin_μB": 0, "structure_in_HSE06": {"point_group_within_0.1_Å": "1", "in_words": "One H lies between the sites, with 1 O at 0.99 Å. The host's other largest moves are O by 0.34 Å.", "nearest_atoms_Å": ["H 0.00 0.00 0.00", "O -0.98 0.13 -0.08"]}, "Bader_charges_and_volumes_in_HSE06": "H +0.64 e and 1.3 Å³; the perfect host's O -1.53 e and 13.3 Å³; the perfect host's Si +3.30 e and 2.8 Å³; the perfect host's Zr +2.81 e and 9.5 Å³", "elastic_dipole_eV": {"HSE06": [-0.5, 5.7, 2.6, -0.4, 0.3, 0.5], "DD-r²SCAN": [-0.2, 6.0, 2.3, -0.4, 0.3, 0.6], "r²SCAN": [-0.2, 5.8, 2.2, -0.4, 0.2, 0.5]}, "relaxation_volume_Å3": {"HSE06": 1.9, "DD-r²SCAN": 1.9, "r²SCAN": 1.9}, "relaxation_volume_with_the_Fermi_level_at_the_conduction_band_Å3": {"HSE06": 6.3, "DD-r²SCAN": 6.2, "r²SCAN": 6.3}, "slopes_of_the_formation_energy": {"meV_per_%_of_biaxial_strain": {"(0 0 1)": {"HSE06": -35, "DD-r²SCAN": -43, "r²SCAN": -41}}, "meV_per_%_of_strain_under_uniaxial_stress": {"[1 0 0]": {"HSE06": 16, "DD-r²SCAN": 12, "r²SCAN": 12}, "[0 1 0]": {"HSE06": -50, "DD-r²SCAN": -53, "r²SCAN": -51}}}}, {"charge": -1, "net_spin_μB": 0, "structure_in_HSE06": {"point_group_within_0.1_Å": "2/m", "in_words": "One H lies between the sites, with 2 Si at 1.61 Å.", "nearest_atoms_Å": ["H 0.00 0.00 0.00", "Si -1.46 0.00 -0.69", "Si 1.46 0.00 0.69"]}, "Bader_charges_and_volumes_in_HSE06": "H -0.74 e and 5.6 Å³", "elastic_dipole_eV": {"HSE06": [0.3, 4.4, 10.5, 0.0, -6.1, 0.0], "DD-r²SCAN": [-0.1, 4.3, 10.9, 0.0, -6.3, 0.0], "r²SCAN": [0.1, 4.2, 10.7, 0.0, -6.1, 0.0]}, "relaxation_volume_Å3": {"HSE06": 2.9, "DD-r²SCAN": 2.7, "r²SCAN": 2.9}, "relaxation_volume_with_the_Fermi_level_at_the_conduction_band_Å3": {"HSE06": -1.6, "DD-r²SCAN": -1.6, "r²SCAN": -1.6}, "slopes_of_the_formation_energy": {"meV_per_%_of_biaxial_strain": {"(0 0 1)": {"HSE06": 20, "DD-r²SCAN": 27, "r²SCAN": 25}}, "meV_per_%_of_strain_under_uniaxial_stress": {"[1 0 0]": {"HSE06": 31, "DD-r²SCAN": 36, "r²SCAN": 33}, "[0 1 0]": {"HSE06": -12, "DD-r²SCAN": -10, "r²SCAN": -10}}}}], "levels": [{"transition": "(+1/-1)", "above_the_valence_band_eV": {"HSE06": 4.75, "DD-r²SCAN": 5.49, "r²SCAN": 3.85}, "growth_of_its_distance_from_the_valence_band_meV_per_GPa": {"HSE06": 3, "DD-r²SCAN": 3, "r²SCAN": 3}, "growth_of_its_distance_from_the_conduction_band_meV_per_GPa": {"HSE06": 24, "DD-r²SCAN": 24, "r²SCAN": 25}}], "agreement_of_the_methods": "Each of the defect's volumes and slopes has 3 methods. Of the 11 that aren't close to zero, they agree on every sign, and their range is a median 7% of the largest size. They agree on the order of the charges' volumes.", "series_in_HSE06": {"hydrostatic_pressure": {"volume_change_%": [-1.5, 0.0, 1.5], "pressure_GPa": [3.49, 0.0, -3.21], "band_gap_eV": [6.585, 6.493, 6.4], "charge_+1": {"change_in_formation_energy_meV": [39, 0, -39], "the_same_at_the_conduction_band_meV": [131, 0, -132], "mean_distance_from_H_to_its_1_nearest_O_Å": [0.99, 0.988, 0.986]}, "charge_-1": {"change_in_formation_energy_meV": [58, 0, -61], "mean_distance_from_H_to_its_2_nearest_Si_Å": [1.607, 1.614, 1.621]}, "(+1/-1)_above_the_valence_band_eV": [4.759, 4.75, 4.739]}, "biaxial_strain_on_(0 0 1)": {"strain_%": [-2.0, -1.0, 0.0, 1.0, 2.0], "stress_GPa": [-8.5, -4.03, 0.0, 3.61, 6.8], "volume_change_per_unit_strain": 1.37, "band_gap_eV": [6.677, 6.583, 6.493, 6.401, 6.307], "rise_of_the_valence_top_beyond_its_mean_slope_meV": [0, 2, 0, 2, 7], "charge_+1": {"change_in_formation_energy_meV": [75, 39, 0, -32, -58], "the_same_at_the_conduction_band_meV": [259, 129, 0, -124, -244], "mean_distance_from_H_to_its_1_nearest_O_Å": [0.995, 0.991, 0.988, 0.985, 0.984]}, "charge_-1": {"change_in_formation_energy_meV": [-44, -23, 0, 17, 29], "mean_distance_from_H_to_its_2_nearest_Si_Å": [1.596, 1.605, 1.614, 1.624, 1.633]}, "(+1/-1)_above_the_valence_band_eV": [4.691, 4.719, 4.75, 4.775, 4.794]}, "uniaxial_stress_along_[1 0 0]_unless_another_is_named": {"strain_%": [-1.0, 0.0, 1.0], "stress_GPa": [-3.79, 0.0, 3.49], "volume_change_per_unit_strain": 0.65, "band_gap_eV": [6.536, 6.493, 6.449], "charge_+1": {"direction": ["[1 0 0]", null, "[0 1 0]"], "change_in_formation_energy_meV": [-15, 0, -50], "the_same_at_the_conduction_band_meV": [28, 0, -94], "mean_distance_from_H_to_its_1_nearest_O_Å": [0.99, 0.988, 0.987]}, "charge_-1": {"direction": ["[1 0 0]", null, "[0 1 0]"], "change_in_formation_energy_meV": [-32, 0, -12], "mean_distance_from_H_to_its_2_nearest_Si_Å": [1.603, 1.614, 1.612]}, "(+1/-1)_above_the_valence_band_eV": [4.742, 4.75, 4.769]}}, "run_times": ["HSE06 relaxation and search for lower states of the perfect supercell, in the DFT code (180 atoms): 40 s on one H100.", "HSE06 relaxation and search for lower states, in the DFT code, 2 runs (181 atoms): 41 to 78 s each on one H200.", "HSE06 relaxations and searches for lower states under strain of the perfect supercell, in the DFT code, 4 runs (180 atoms): 57 to 122 s each on one H200.", "HSE06 relaxations and searches for lower states under strain, in the DFT code, 2 runs (181 atoms): 228 to 253 s each on one H200.", "DD-r²SCAN relaxation and search for lower states of the perfect supercell, in the DFT code (180 atoms): 60 s on one H100.", "DD-r²SCAN relaxation and search for lower states, in the DFT code, 2 runs (181 atoms): 54 to 57 s each on one H200.", "r²SCAN relaxation and search for lower states of the perfect supercell, in the DFT code (180 atoms): 416 s on 8 vCPUs (AMD EPYC).", "r²SCAN relaxation and search for lower states, in the DFT code, 2 runs (181 atoms): 285 to 295 s each on 8 vCPUs (AMD EPYC)."]}